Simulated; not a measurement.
{"series": "Wet etching by H₃PO₄ with H₃O⁺, with 3 further water molecules: Si–NHSiH₃, with NH₂ or OSiH₃ on the centre", "what_changes": "the number of OSiH₃ groups on the centre", "about": "These values are gathered from the members' own records, and the series may have further members that aren't given here. A pair of members is compared in the methods that have both. The methods disagree on it if two put it in opposite orders, each by more than any stated margin, and it's otherwise too close to tell if one is within that margin. Signs are counted likewise. A percentage is null where the mean size is within the margin. Agreement between methods doesn't show that they're right.", "quantities": [{"quantity": "the free-energy barrier at 25 °C, in kJ/mol, as the largest rise from the separate reactants, their complex or an intermediate", "methods_and_checks": ["Each cluster is a free molecule, whose name gives the bond that breaks after a dash, or as atoms 1 and 2 of its SMILES, and one step's rate isn't a film's etch rate. The functionals' values are def2-TZVPD single points by PySCF 2.15.1, in SMD water unless another continuum is named, on B3LYP-D4's structures, which a learned potential proposed, and with B3LYP-D4's vibrations. Any CCSD(T) is Psi4 1.11's DLPNO, with MP2's correction to the basis limit and ωB97M-V's solvation. The separate reactants are the cluster alone, and the etchant with its waters, each at 1 mol/L but for water, which is pure. Every method's barrier is along the path whose top is the lowest found by ωB97M-V, though it may start from a minimum beside that path, and every method's highest free energy is on that same path, which needn't be the lowest by the other methods. These calculations missed their check against measurements. ωB97M-V's barriers are 13 kJ/mol (17%) off on average for molecules in water, and order 49 of 53 clearly different pairs rightly, but its differences are about as far off as the measured ones are large. Against films' etch rates it's 27 kJ/mol (30%) off for Si, Ge and their compounds, and 44 (54%) too low for metals' oxides. It orders only 24 of 35 clear pairs of films rightly, and wrongly makes nitride faster than silica in dilute HF, and Ge slower than Si in H₂O₂.", "The etchant's parts start together, and the cost of bringing them together from a dilute bath is left out."]}, {"quantity": "the path's highest free energy above the separate reactants at 25 °C, in kJ/mol", "methods_and_checks": ["Each cluster is a free molecule, whose name gives the bond that breaks after a dash, or as atoms 1 and 2 of its SMILES, and one step's rate isn't a film's etch rate. The functionals' values are def2-TZVPD single points by PySCF 2.15.1, in SMD water unless another continuum is named, on B3LYP-D4's structures, which a learned potential proposed, and with B3LYP-D4's vibrations. Any CCSD(T) is Psi4 1.11's DLPNO, with MP2's correction to the basis limit and ωB97M-V's solvation. The separate reactants are the cluster alone, and the etchant with its waters, each at 1 mol/L but for water, which is pure. Every method's barrier is along the path whose top is the lowest found by ωB97M-V, though it may start from a minimum beside that path, and every method's highest free energy is on that same path, which needn't be the lowest by the other methods. These calculations missed their check against measurements. ωB97M-V's barriers are 13 kJ/mol (17%) off on average for molecules in water, and order 49 of 53 clearly different pairs rightly, but its differences are about as far off as the measured ones are large. Against films' etch rates it's 27 kJ/mol (30%) off for Si, Ge and their compounds, and 44 (54%) too low for metals' oxides. It orders only 24 of 35 clear pairs of films rightly, and wrongly makes nitride faster than silica in dilute HF, and Ge slower than Si in H₂O₂.", "The etchant's parts start together, and the cost of bringing them together from a dilute bath is left out."], "members": [{"member": "Si(NH₂)₃–NHSiH₃", "ωB97M-V": -17.9, "PBE0-D3(BJ)": -22.7, "r²SCAN-D4": -18.6, "LC-ωPBE-D3(BJ)": -21.6, "ωB97M-V in C-PCM": -12.3}, {"member": "Si(OSiH₃)(NH₂)₂–NHSiH₃", "ωB97M-V": 0.1, "PBE0-D3(BJ)": -7.9, "r²SCAN-D4": -5.7, "LC-ωPBE-D3(BJ)": -4.7, "ωB97M-V in C-PCM": 10.0}, {"member": "Si(OSiH₃)₂(NH₂)–NHSiH₃", "ωB97M-V": 3.4, "PBE0-D3(BJ)": 2.1, "r²SCAN-D4": 5.1, "LC-ωPBE-D3(BJ)": 2.0, "ωB97M-V in C-PCM": 10.4}, {"member": "Si(OSiH₃)₃–NHSiH₃", "ωB97M-V": 43.4, "PBE0-D3(BJ)": 47.6, "r²SCAN-D4": 49.8, "LC-ωPBE-D3(BJ)": 43.2, "ωB97M-V in C-PCM": 48.3}], "agreement": {"margin": 4.0, "all methods": {"on_each_member's_sign": {"agree": 2, "disagree": 1, "too_close_to_tell": 1}, "on_each_pair's_order": {"agree": 5, "disagree": 0, "too_close_to_tell": 1}}, "PBE0-D3(BJ) against ωB97M-V": {"on_each_member's_sign": {"agree": 2, "disagree": 0, "too_close_to_tell": 2}, "on_each_pair's_order": {"agree": 5, "disagree": 0, "too_close_to_tell": 1}, "mean_difference": -2.47, "mean_absolute_difference_as_percent_of_the_mean_size": 28.2, "mean_absolute_difference_in_changes_between_members_as_percent_of_their_mean_size": 21.4}, "r²SCAN-D4 against ωB97M-V": {"on_each_member's_sign": {"agree": 2, "disagree": 0, "too_close_to_tell": 2}, "on_each_pair's_order": {"agree": 5, "disagree": 0, "too_close_to_tell": 1}, "mean_difference": 0.4, "mean_absolute_difference_as_percent_of_the_mean_size": 22.5, "mean_absolute_difference_in_changes_between_members_as_percent_of_their_mean_size": 20.8}, "LC-ωPBE-D3(BJ) against ωB97M-V": {"on_each_member's_sign": {"agree": 2, "disagree": 0, "too_close_to_tell": 2}, "on_each_pair's_order": {"agree": 5, "disagree": 0, "too_close_to_tell": 1}, "mean_difference": -2.52, "mean_absolute_difference_as_percent_of_the_mean_size": 15.6, "mean_absolute_difference_in_changes_between_members_as_percent_of_their_mean_size": 8.6}, "ωB97M-V in C-PCM against ωB97M-V": {"on_each_member's_sign": {"agree": 2, "disagree": 0, "too_close_to_tell": 2}, "on_each_pair's_order": {"agree": 5, "disagree": 0, "too_close_to_tell": 1}, "mean_difference": 6.85, "mean_absolute_difference_as_percent_of_the_mean_size": 42.3, "mean_absolute_difference_in_changes_between_members_as_percent_of_their_mean_size": 8.8}}}]}